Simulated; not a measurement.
{"formula": "CsAuPaTe3", "space_group": "Cmcm", "property": "effective masses", "method": {"name": "r²SCAN+rVV10 without spin–orbit coupling or phonons, as the bare bands' conductivity masses, averaged over each edge's carriers at 300 K", "program": "The DFT code and BoltzTraP2 26.3.1"}, "notes": ["A carrier's mass is the harmonic mean over directions.", "The distance to the next band is the least at one k-point, among the states within 0.1 eV of the edge.", "The masses are averaged over magnetic domains.", "Spin–orbit coupling splits a degenerate valence top, and can make the holes' density-of-states mass lighter.", "The moments are held in their order, which a real crystal may have lost at 300 K. Another order, even of nearly the same energy, can halve or double a heavy mass.", "Values are capped at 50 mₑ. A heavier mass is only rough, and the interpolation's noise can make it far too light.", "In reality an actinide's 5f bands are much changed by spin–orbit coupling and by correlation, which are left out, so the figures for any edge that is made of them are only a rough guide.", "The remaining notes are on the crystal's structure and ground state.", "Few compounds of Pa have been made, so a missing competing phase is likelier than usual.", "A partly filled 5f shell has several states in r²SCAN, and a calculation can end in one that is up to 0.1 eV per atom above the lowest, with another gap and another ranking of the magnetic orders.", "With moments on an open 5f shell, the gap in r²SCAN+rVV10 was typically one to two thirds of HSE06's in our tests, both without spin–orbit coupling, which may narrow them.", "With spin–orbit coupling a gap in r²SCAN+rVV10 is usually too narrow, so it needn't be nearer the real one than the gap without.", "r²SCAN+rVV10 can choose the wrong magnetic order, or give one to a crystal that really has none."], "caution": "Some of these results are doubtful; see the notes after them.", "values": {"electron_mass_mₑ": 7.2, "electron_masses_by_direction_mₑ": {"along a": 2.9, "along b": 27, "along c": 30}, "electron_density_of_states_mass_mₑ": 11, "effective_density_of_conduction_states_at_300_K_per_cm3": 8.9e+20, "distance_to_the_next_conduction_band_of_its_spin_eV": 0.0, "hole_mass_mₑ": "over 50", "hole_masses_by_direction_mₑ": {"along a": "over 50", "along c": "over 50", "along b": "over 50"}, "hole_density_of_states_mass_mₑ": 23, "effective_density_of_valence_states_at_300_K_per_cm3": 2.8e+21, "distance_to_the_next_valence_band_of_its_spin_eV": 0.0}, "structure": {"cell": {"a": 4.446, "b": 16.678, "c": 11.502}, "sites": [["Cs", "4c", 0, 0.2503, 0.25], ["Au", "4c", 0, 0.5375, 0.25], ["Pa", "4a", 0, 0, 0], ["Te", "4c", 0, 0.9345, 0.25], ["Te", "8f", 0, 0.3736, 0.5483]], "relaxed_in": "r²SCAN+rVV10", "starting_structure": "a guess, made by putting other elements into another crystal's structure, and relaxing or resizing it with learned potentials"}, "ground_state": {"method": "r²SCAN+rVV10", "program": "dft", "energy_above_hull_meV_per_atom": 0, "magnetic_order": "antiferromagnetic"}, "notes_on_the_results": {"notes": ["Holes: 66 mₑ along a, 120 along c and 1400 along b, with a harmonic mean of 120. Their density-of-states mass, with all bands and valleys, is 23.0 mₑ. Two bands of one spin meet at the edge, to within 5 meV.", "The gap of these bands, 0.78 eV, is well under HSE06's, 1.69, so their edges may be other states than the real ones, or have other shapes.", "The magnetic cell is twice as large as the crystal's primitive cell. That folds the bands, so the next band can be the same one, brought from another wavevector.", "The remaining notes are on the crystal's structure and ground state.", "The ground state's moments on protactinium are the spins alone, without the orbital moments that spin–orbit coupling brings. The real moments on protactinium, and their order, may be quite different, or they may vanish.", "The ground state's band edges weren't searched for again with spin–orbit coupling, so its gap with that may be too wide."], "on_the_method": {"known_error": "We have no test on magnets or on bands as narrow as its electrons' and holes', whose masses depend strongly on the functional, and whose real carriers often hop as small polarons."}}, "run_times": {"this_property": ["r²SCAN+rVV10 single point with band energies, 7 runs (24 atoms, 48 k-points, spin-polarised): from 47 s (bands at 2 k-points) to 7.4 min (bands at 320 k-points) on 16 vCPUs, summing to 29 min.", "BoltzTraP2, band interpolation and Boltzmann transport (24 atoms, 22 bands, 428 irreducible k-points): 12 s on 4 vCPUs (AMD EPYC).", "Together these used 7.6 vCPU-hours."]}}